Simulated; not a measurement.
{"formula": "Sc3AuSi3", "space_group": "Pnma", "property": "plasma frequency and Fermi velocity", "method": {"name": "r²SCAN", "program": "The DFT code and BoltzTraP2 26.3.1", "known_error": "In our tests on 28 metals, its plasma frequencies missed the measured ones by 13% in the median and were mostly too high, most of all in the magnets Fe and FeSn, at 1.7 and 2.6 times the measured."}, "notes": ["BoltzTraP2 interpolated the bands from 212 irreducible k-points. The sums over the Fermi surface are at 300 K, without spin–orbit coupling. The plasma frequency is Drude's, unscreened. All electrons are taken to have one mean free path λ, which isn't calculated. Correlations that make electrons heavier are left out."], "structure": {"cell": {"a": 11.773, "b": 4.043, "c": 10.397}, "sites": [["Sc", "4c", 0.0222, 0.25, 0.1264], ["Sc", "4c", 0.0983, 0.25, 0.4214], ["Sc", "4c", 0.3013, 0.25, 0.1605], ["Au", "4c", 0.1784, 0.25, 0.8856], ["Si", "4c", 0.04, 0.25, 0.6799], ["Si", "4c", 0.3276, 0.25, 0.5236], ["Si", "4c", 0.3483, 0.25, 0.7476]], "relaxed_in": "r²SCAN", "starting_structure": "a guess, made by putting other elements into another crystal's structure, and relaxing or resizing it with learned potentials"}, "values": {"plasma_frequency_eV": 1.64, "rms_fermi_velocity_1e5_m_per_s": 2.58, "resistivity_times_mean_free_path_1e-16_ohm_m2": 49.7, "lowest_plasma_frequency_eV": 1.63, "highest_plasma_frequency_eV": 1.65, "resistivity_times_mean_free_path_along_best_axis_1e-16_ohm_m2": 46.8, "resistivity_times_mean_free_path_along_worst_axis_1e-16_ohm_m2": 54.7}, "ground_state": {"method": "r²SCAN", "program": "dft", "energy_above_hull_meV_per_atom": 5, "magnetic_order": "none"}, "notes_on_the_results": {"notes": ["The plasma frequency is 1.65 eV along c, 1.64 along a and 1.63 along b, with a root mean square of 1.64. On their own k-mesh, these sums have 0.27 states per eV and atom at the Fermi level.", "The resistivity times λ is 46.8 × 10⁻¹⁶ Ω m² along b, 48.2 along c and 54.7 along a, with a harmonic mean of 49.7."]}, "run_times": {"this_property": ["r²SCAN single point with band energies, 5 runs (28 atoms, 96 k-points): from 25 s (bands at 212 k-points) to 2.1 min (bands at 320 k-points) on 16 vCPUs, summing to 5.4 min.", "BoltzTraP2, band interpolation and Boltzmann transport, 3 runs (28 atoms, 11 bands): from 2 s (40 irreducible k-points) to 3 s (212 irreducible k-points) on 4 vCPUs (AMD EPYC), summing to 8 s.", "Together these used 87 vCPU-minutes."]}}